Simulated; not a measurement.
{"formula": "BaNiIn4", "space_group": "Cmcm", "property": "plasma frequency and Fermi velocity", "method": {"name": "r²SCAN", "program": "The DFT code and BoltzTraP2 26.3.1", "known_error": "In our tests on 28 metals, its plasma frequencies missed the measured ones by 13% in the median and were mostly too high, most of all in the magnets Fe and FeSn, at 1.7 and 2.6 times the measured."}, "notes": ["BoltzTraP2 interpolated the bands from 2261 irreducible k-points. The sums over the Fermi surface are at 300 K, without spin–orbit coupling. The plasma frequency is Drude's, unscreened. All electrons are taken to have one mean free path λ, which isn't calculated. Correlations that make electrons heavier are left out."], "values": {"plasma_frequency_eV": 4.52, "rms_fermi_velocity_1e5_m_per_s": 7.3, "resistivity_times_mean_free_path_1e-16_ohm_m2": 18.5, "lowest_plasma_frequency_eV": 3.46, "highest_plasma_frequency_eV": 5.66, "resistivity_times_mean_free_path_along_best_axis_1e-16_ohm_m2": 12.0, "resistivity_times_mean_free_path_along_worst_axis_1e-16_ohm_m2": 29.2}, "structure": {"cell": {"a": 4.587, "b": 17.741, "c": 7.352}, "sites": [["Ba", "4c", 0, 0.3827, 0.25], ["Ni", "4c", 0, 0.7249, 0.25], ["In", "4a", 0, 0, 0], ["In", "4c", 0, 0.581, 0.25], ["In", "8f", 0, 0.1939, 0.0518]], "relaxed_in": "r²SCAN", "starting_structure": "a guess, made by putting other elements into another crystal's structure, and relaxing or resizing it with learned potentials"}, "ground_state": {"method": "r²SCAN", "program": "dft", "energy_above_hull_meV_per_atom": 65, "magnetic_order": "none"}, "notes_on_the_results": {"notes": ["The plasma frequency is 5.66 eV along a, 4.16 along c and 3.46 along b, with a root mean square of 4.52. On their own k-mesh, these sums have 0.37 states per eV and atom at the Fermi level.", "The resistivity times λ is 12.0 × 10⁻¹⁶ Ω m² along a, 22.5 along c and 29.2 along b, with a harmonic mean of 18.5."]}, "run_times": {"this_property": ["r²SCAN single point with band energies, 10 runs (12 atoms, 162 k-points): from 14 s (bands at 70 k-points) to 59 s (bands at 1,131 k-points) on 16 vCPUs (AMD EPYC), summing to 5.1 min.", "BoltzTraP2, band interpolation and Boltzmann transport, 5 runs (12 atoms, 7 bands): from 6 s (136 irreducible k-points) to 34 s (2,261 irreducible k-points) on 4 vCPUs (AMD EPYC), summing to 67 s.", "Together these used 86 vCPU-minutes."]}}